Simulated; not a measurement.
{"formula": "Cs2SnNb6Cl18", "space_group": "R-3", "property": "orbital make-up of the electronic states", "method": {"name": "r²SCAN+rVV10, with Löwdin's projections of the states", "program": "our DFT code", "known_error": "In our tests on 61 crystals, our DFT code and VASP agreed within 0.05 eV on a centre and 1 point on a share nine times in ten, but another choice of orbitals often changes a share by 10 to 60% of itself, and typically moves a centre by 0.1 eV, or by 0.3 for an early metal's d and 0.7 for a metal's p."}, "notes": ["Our DFT code projects the states on free atoms' orbitals, made orthogonal by Löwdin's method, and our own script averages over energy, so counts and shares are approximate.", "A shell's centre is the mean energy of the middle 80% of its filled states, over all its element's atoms, and its marks are the means around their 10% and 90% points. Its count includes its share of the bonds, so a formally empty shell has one too.", "Energies are from the valence-band top, and states are counted down to −17 eV. A shell may have gaps between its marks, so its centre is a mean and needn't be a level. Weight in a distant band can pull a mark far out, and the centre too.", "The shares of the highest filled and the lowest empty state are means over any states that are degenerate with them. Those within 0.3 eV can differ, since a flatter band nearby can outweigh that state.", "The rest of the states lies in shells that aren't named, such as most elements' outer s, or in no orbital, as between the atoms. Most metals' empty p shells aren't projected on, so their neighbours' counts and shares take in part of that weight.", "The empty d shell of Cs isn't projected on, so the other atoms' shares take in part of that weight.", "These states are calculated without spin–orbit coupling, which would split Cs 5p and Sn 5p.", "The remaining notes are on the crystal's structure and ground state.", "The gap of a halide in r²SCAN+rVV10 is typically 25 to 35% too narrow, by our tests."], "values": {"filled_shells": {"Cs 5p": {"electrons_per_atom": 6.0, "centre_eV": -8.34, "lower_mark_eV": -8.4, "upper_mark_eV": -7.6}, "Sn 5s": {"electrons_per_atom": 1.9, "centre_eV": -5.35, "lower_mark_eV": -8.2, "upper_mark_eV": -1.0}, "Sn 5p": {"electrons_per_atom": 1.3, "centre_eV": null, "lower_mark_eV": null, "upper_mark_eV": -3.1}, "Nb 4d": {"electrons_per_atom": 3.8, "centre_eV": -3.1, "lower_mark_eV": -7.3, "upper_mark_eV": -0.8}, "Cl 3p": {"electrons_per_atom": 5.4, "centre_eV": -4.31, "lower_mark_eV": -6.0, "upper_mark_eV": -2.5}}, "shares_within_0.3_eV_of_the_valence_band_top_percent": {"Nb 4d": 62, "Cl 3p": 32, "the rest": 6}, "shares_within_0.3_eV_of_the_conduction_band_bottom_percent": {"Nb 4d": 82, "Cl 3p": 14, "the rest": 3}, "shares_of_the_highest_filled_state_percent": {"Nb 4d": 62, "Cl 3p": 33, "the rest": 5}, "shares_of_the_lowest_empty_state_percent": {"Nb 4d": 81, "Cl 3p": 14, "the rest": 6}}, "structure": {"cell": {"a": 9.415, "c": 26.089}, "sites": [["Cs", "6c", 0, 0, 0.2771], ["Sn", "3a", 0, 0, 0], ["Nb", "18f", 0.0363, 0.1946, 0.5455], ["Cl", "18f", 0.0286, 0.2578, 0.9371], ["Cl", "18f", 0.0425, 0.2301, 0.3921], ["Cl", "18f", 0.0599, 0.2515, 0.1661]], "relaxed_in": "r²SCAN+rVV10", "starting_structure": "a guess, made by putting other elements into another crystal's structure, and relaxing or resizing it with learned potentials"}, "ground_state": {"method": "r²SCAN+rVV10", "program": "our DFT code", "energy_above_hull_meV_per_atom": 0, "magnetic_order": "none"}, "notes_on_the_results": {"notes": ["Part of Sn 5p lies far down, among the s bands, which pull its lower mark down to −15.6 eV, and can pull its centre too, which comes out at −5.99 eV, so neither is given as a value.", "The highest energy at which Cs 5p holds most of the states is −8.28 eV, and the next band begins 0.95 eV above that."]}, "run_times": {"this_property": ["Our DFT code, r²SCAN+rVV10 single point with density of states (27 atoms, 4×4×4 k-mesh, 7×7×7 k-mesh for the density of states): 74 s on 16 vCPUs (Intel Xeon)."]}}